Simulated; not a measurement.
{"formula": "La3InSn4", "space_group": "Fmm2", "property": "plasma frequency and Fermi velocity", "method": {"name": "r²SCAN", "program": "The DFT code and BoltzTraP2 26.3.1", "known_error": "In our tests on 28 metals, its plasma frequencies missed the measured ones by 13% in the median and were mostly too high, most of all in the magnets Fe and FeSn, at 1.7 and 2.6 times the measured."}, "notes": ["BoltzTraP2 interpolated the bands from 3736 irreducible k-points. The sums over the Fermi surface are at 300 K, without spin–orbit coupling. The plasma frequency is Drude's, unscreened. All electrons are taken to have one mean free path λ, which isn't calculated. Correlations that make electrons heavier are left out."], "values": {"plasma_frequency_eV": 1.7, "rms_fermi_velocity_1e5_m_per_s": 4.15, "resistivity_times_mean_free_path_1e-16_ohm_m2": 74.9, "lowest_plasma_frequency_eV": 1.4, "highest_plasma_frequency_eV": 1.93, "resistivity_times_mean_free_path_along_best_axis_1e-16_ohm_m2": 62.6, "resistivity_times_mean_free_path_along_worst_axis_1e-16_ohm_m2": 104}, "structure": {"cell": {"a": 12.378, "b": 12.411, "c": 12.356}, "sites": [["La", "8b", 0.25, 0.25, 0], ["La", "8c", 0, 0.1603, 0.2454], ["La", "8d", 0.1618, 0, 0.7429], ["In", "8c", 0, 0.1416, 0.9243], ["Sn", "8b", 0.25, 0.25, 0.2503], ["Sn", "8c", 0, 0.1465, 0.5599], ["Sn", "8d", 0.1421, 0, 0.4296], ["Sn", "8d", 0.1441, 0, 0.0551]], "relaxed_in": "r²SCAN", "starting_structure": "a guess, made by putting other elements into another crystal's structure, and relaxing or resizing it with learned potentials"}, "ground_state": {"method": "r²SCAN", "program": "dft", "energy_above_hull_meV_per_atom": 0, "magnetic_order": "none"}, "notes_on_the_results": {"notes": ["The plasma frequency is 1.93 eV along c, 1.73 along a and 1.40 along b, with a root mean square of 1.70. On their own k-mesh, these sums have 0.19 states per eV and atom at the Fermi level.", "The resistivity times λ is 62.6 × 10⁻¹⁶ Ω m² along c, 69.2 along a and 104 along b, with a harmonic mean of 74.9."]}, "run_times": {"this_property": ["r²SCAN single point with band energies, 13 runs (16 atoms, 5×5×5 k-mesh): from 27 s (bands at 46 k-points) to 5.2 min (bands at 1,246 k-points) on 16 vCPUs (AMD EPYC), summing to 31 min.", "BoltzTraP2, band interpolation and Boltzmann transport, 5 runs (16 atoms, 6 bands): from 3 s (46 irreducible k-points) to 13 s (1,331 irreducible k-points) on 4 vCPUs (AMD EPYC), summing to 26 s.", "BoltzTraP2, band interpolation and Boltzmann transport (16 atoms, 6 bands, 3,736 irreducible k-points): 58 s on 32 vCPUs (AMD EPYC).", "Together these used 8.9 vCPU-hours."]}}